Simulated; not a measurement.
{"formula": "CuPt4Se8", "space_group": "F-43m", "property": "orbital make-up of the electronic states", "method": {"name": "r²SCAN, with Löwdin's projections of the states", "program": "our DFT code", "known_error": "In our tests on 61 crystals, our DFT code and VASP agreed within 0.05 eV on a centre and 1 point on a share nine times in ten, but another choice of orbitals often changes a share by 10 to 60% of itself, and typically moves a centre by 0.1 eV, or by 0.3 for an early metal's d and 0.7 for a metal's p."}, "notes": ["Our DFT code projects the states on free atoms' orbitals, made orthogonal by Löwdin's method, and our own script averages over energy, so counts and shares are approximate.", "A shell's centre is the mean energy of the middle 80% of its filled states, over all its element's atoms, and its marks are the means around their 10% and 90% points. Its count includes its share of the bonds, so a formally empty shell has one too.", "Energies are from the Fermi level, and states are counted down to −12 eV, or −17 for Se 4p. A shell may have gaps between its marks, so its centre is a mean and needn't be a level. Weight in a distant band can pull a mark far out, and the centre too.", "Densities of states are of both spins, and are converged to about 5%, except beside narrow peaks and in dips. Those at the Fermi level are averaged over about 0.1 eV, so beside a steep edge they take in its tail.", "The rest of the states lies in shells that aren't named, such as most elements' outer s, or in no orbital, as between the atoms. Most metals' empty p shells aren't projected on, so their neighbours' counts and shares take in part of that weight.", "These states are calculated without spin–orbit coupling, which would split Pt 5d and Se 4p."], "values": {"filled_shells": {"Cu 3d": {"electrons_per_atom": 9.7, "centre_eV": -2.89, "lower_mark_eV": -4.2, "upper_mark_eV": -1.8}, "Pt 5d": {"electrons_per_atom": 8.5, "centre_eV": -4.68, "lower_mark_eV": -6.6, "upper_mark_eV": -2.6}, "Se 4p": {"electrons_per_atom": 4.4, "centre_eV": -4.37, "lower_mark_eV": -6.9, "upper_mark_eV": -1.6}}, "states_at_the_fermi_level_per_eV_per_atom": 0.39, "mean_states_per_eV_per_atom_in_ranges_from_the_fermi_level": {"−1.5 to 0 eV": 0.26, "−0.3 to 0 eV": 0.23, "0 to 0.3 eV": 0.53, "0 to 1.5 eV": 0.75}, "shares_at_the_fermi_level_percent": {"Se 4p": 54, "Pt 5d": 34, "Cu 3d": 1, "the rest": 10}, "states_at_the_fermi_level_per_eV_per_atom_of_its_element": {"Cu 3d": 0.071, "Pt 5d": 0.43, "Se 4p": 0.34}}, "structure": {"cell": {"a": 10.453}, "sites": [["Cu", "4a", 0, 0, 0], ["Pt", "16e", 0.3772, 0.3772, 0.3772], ["Se", "16e", 0.1341, 0.1341, 0.1341], ["Se", "16e", 0.6161, 0.6161, 0.6161]], "relaxed_in": "r²SCAN", "starting_structure": "a guess, made by putting other elements into a known structure and scaling its cell"}, "ground_state": {"method": "r²SCAN", "program": "our DFT code", "energy_above_hull_meV_per_atom": 22, "magnetic_order": "none"}, "notes_on_the_results": {"notes": ["Within 1.5 eV of the Fermi level the density of states, per eV and atom and averaged over about 0.1 eV, is highest (1.05) at +0.90 eV. Unaveraged, it is under 0.002, as in a gap or a very light band, from about −0.98 to −0.58 eV.", "The remaining notes are on the crystal's structure and ground state.", "The ground state's Fermi level lies about 0.6 eV above a gap of about 0.3 eV, with 1 electron between them for every 13 atoms."]}, "run_times": {"this_property": ["Our DFT code, r²SCAN single point with density of states (13 atoms, 6×6×6 k-mesh, 11×11×11 k-mesh for the density of states): 23 s on 16 vCPUs (Intel Xeon)."]}}